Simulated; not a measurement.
{"formula": "LaPtAuSn2", "space_group": "P4/nmm", "property": "orbital make-up of the electronic states", "method": {"name": "r²SCAN, with Löwdin's projections of the states", "program": "our DFT code", "known_error": "In our tests on 61 crystals, our DFT code and VASP agreed within 0.05 eV on a centre and 1 point on a share nine times in ten, but another choice of orbitals often changes a share by 10 to 60% of itself, and typically moves a centre by 0.1 eV, or by 0.3 for an early metal's d and 0.7 for a metal's p."}, "notes": ["Our DFT code projects the states on free atoms' orbitals, made orthogonal by Löwdin's method, and our own script averages over energy, so counts and shares are approximate.", "A shell's centre is the mean energy of the middle 80% of its filled states, over all its element's atoms, and its marks are the means around their 10% and 90% points. Its count includes its share of the bonds, so a formally empty shell has one too.", "Energies are from the Fermi level, and states are counted down to −12 eV, or −17 for La 5d, Sn 5s and Sn 5p. A shell may have gaps between its marks, so its centre is a mean and needn't be a level. Weight in a distant band can pull a mark far out, and the centre too.", "Densities of states are of both spins, and are converged to about 5%, except beside narrow peaks and in dips. Those at the Fermi level are averaged over about 0.1 eV, so beside a steep edge they take in its tail.", "The rest of the states lies in shells that aren't named, such as most elements' outer s, or in no orbital, as between the atoms. Most metals' empty p shells aren't projected on, so their neighbours' counts and shares take in part of that weight.", "The d shell of La is wide enough to take in part of the neighbours' states, so its weight in the filled states and at the Fermi level can be too high.", "The f shell of La is empty in the free atom, so its count is mixed in from other states, and its weight in the filled states and at the Fermi level depends much on the projection.", "These states are calculated without spin–orbit coupling, which would split Au 5d, Pt 5d and Sn 5p."], "structure": {"origin_choice": 2, "cell": {"a": 4.649, "c": 10.838}, "sites": [["La", "2c", 0.25, 0.25, 0.2475], ["Pt", "2c", 0.25, 0.25, 0.6215], ["Au", "2a", 0.75, 0.25, 0], ["Sn", "2b", 0.75, 0.25, 0.5], ["Sn", "2c", 0.25, 0.25, 0.8618]], "relaxed_in": "r²SCAN", "starting_structure": "a guess, made by putting other elements into a known structure and scaling its cell"}, "values": {"filled_shells": {"La 5d": {"electrons_per_atom": 2.1, "centre_eV": -2.36, "lower_mark_eV": -7.1, "upper_mark_eV": -0.4}, "La 4f": {"electrons_per_atom": 0.2, "centre_eV": -1.65, "lower_mark_eV": -5.1, "upper_mark_eV": -0.2}, "Pt 5d": {"electrons_per_atom": 9.0, "centre_eV": -3.83, "lower_mark_eV": -5.3, "upper_mark_eV": -2.2}, "Au 5d": {"electrons_per_atom": 9.6, "centre_eV": -4.94, "lower_mark_eV": -6.0, "upper_mark_eV": -3.6}, "Sn 5s": {"electrons_per_atom": 1.4, "centre_eV": -7.9, "lower_mark_eV": -9.9, "upper_mark_eV": -2.4}, "Sn 5p": {"electrons_per_atom": 2.8, "centre_eV": -3.34, "lower_mark_eV": -6.5, "upper_mark_eV": -0.7}}, "states_at_the_fermi_level_per_eV_per_atom": 0.35, "mean_states_per_eV_per_atom_in_ranges_from_the_fermi_level": {"−1.5 to 0 eV": 0.5, "−0.3 to 0 eV": 0.39, "0 to 0.3 eV": 0.36, "0 to 1.5 eV": 0.38}, "shares_at_the_fermi_level_percent": {"Sn 5p": 34, "La 5d": 31, "Pt 5d": 9, "La 4f": 7, "Sn 5s": 4, "Au 5d": 4, "the rest": 11}, "states_at_the_fermi_level_per_eV_per_atom_of_its_element": {"La 5d": 0.53, "La 4f": 0.12, "Pt 5d": 0.16, "Au 5d": 0.077, "Sn 5s": 0.039, "Sn 5p": 0.29}}, "ground_state": {"method": "r²SCAN", "program": "our DFT code", "energy_above_hull_meV_per_atom": 0, "magnetic_order": "none"}, "notes_on_the_results": {"notes": ["Within 1.5 eV of the Fermi level the density of states, per eV and atom and averaged over about 0.1 eV, is highest (1.01) at the upper end of that range. Within 1.5 eV of the Fermi level it is lowest (0.28) at +0.85 eV."]}, "run_times": {"this_property": ["Our DFT code, r²SCAN single point with density of states (10 atoms, 256 k-points, 1,176-point k-mesh for the density of states): 38 s on 16 vCPUs (Intel Xeon)."]}}